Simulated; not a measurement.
{"formula": "NaTi2V3O12", "space_group": "R-3c", "property": "band gap", "method": {"name": "HSE06, without phonons or spin–orbit coupling, but for the values that name the coupling", "program": "dft", "known_error": "In our tests on 25 oxides of early transition metals to which it gave 2 to 4 eV, HSE06 missed the measured gap, mostly an edge of absorption, by 0.4 eV on average, and was usually too wide."}, "notes": ["HSE06's band edges were sought on its k-mesh, at points where the ground state's bands lie at or near their edges, and where its own levels pointed to a narrower gap. So a place that symmetry doesn't fix is usually taken from those bands, and is only rough.", "Coordinates of k are in the reciprocal axes of the conventional cell."], "structure": {"cell": {"a": 9.028, "c": 22.317}, "sites": [["Na", "6b", 0, 0, 0], ["Ti", "12c", 0, 0, 0.1399], ["V", "18e", 0.2855, 0, 0.25], ["O", "36f", 0.0129, 0.1836, 0.1879], ["O", "36f", 0.0254, 0.1816, 0.9147]], "relaxed_in": "r²SCAN", "starting_structure": "a guess, made by putting other elements into another crystal's structure, and relaxing or resizing it with learned potentials"}, "values": {"band_gap_eV": 3.59, "gap_type": "indirect", "valence_top_at": "Γ", "conduction_bottom_at": "zone-boundary point k = (0.5, 0, 0.5)", "least_direct_gap_eV": 3.79, "least_direct_gap_at": "near k = (0.15, 0.15, 0)", "band_gap_with_spin_orbit_eV": 3.59}, "ground_state": {"method": "r²SCAN", "program": "dft", "energy_above_hull_meV_per_atom": 0, "band_gap_eV": 2.52, "magnetic_order": "none"}, "notes_on_the_results": {"notes": ["Spin–orbit coupling doesn't change the gap in r²SCAN on this structure, and so is taken not to change HSE06's."]}, "run_times": {"this_property": ["HSE06 single point with band energies (36 atoms, 16 k-points, bands at 3 k-points): 68 s on 16 vCPUs (Intel Xeon).", "r²SCAN+SOC single point with band energies (36 atoms, 16 k-points, with a search for the band edges over many further k-points): 34 s on 16 vCPUs (Intel Xeon).", "Together these used 27 vCPU-minutes.", "Of these, the runs added for a study of the band edges with spin–orbit coupling (methods run: r²SCAN+SOC) used 9.1 vCPU-minutes.", "A calculation may also rest on runs that weren't added for it."]}}